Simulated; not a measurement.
{"material": "P6₃/mmc VP(10-10) on Fm-3m RbF(100)", "family": "metals on semiconductors and insulators", "design": {"substrate": "RbF", "film": "VP", "fit": 1}, "method": "One abrupt interface between two stoichiometric slabs in vacuum, at 0 K, with the film strained to the substrate. Indices are on the axes of each space group's standard setting. Each crystal was relaxed beforehand in r²SCAN+rVV10 in VASP. The learned potential PET-MAD ranked its faces and endings, and with D3 chose the arrangement, and but for magnetic metals and some other magnets set the film's thinning and inner displacements and each slab's far face, which DFT holds as they are. r²SCAN+rVV10 in our DFT code (PAW, 480 eV, dipole correction) relaxed up to 6 Å on each side of the interface, and the same atoms of each slab alone, for up to three pairs of endings. The values are those of the pair with the highest work of separation less the cost of its two cuts, which is the potential's less what the bare slabs gain in DFT. Band edges are those of the unstrained bulk crystals in HSE06, plus any spin–orbit shift from r²SCAN in VASP, lined up by the atoms' potentials in each slab's middle, and followed to the interface along any field there.", "check_against_measurements": {"summary": "The barriers were compared with published measurements on 249 pairs, whatever face was measured and with a pair's two barriers related by its measured gap, and were 0.45 eV off for electrons and 0.53 for holes (root mean square), with the largest misses on wide gaps. Their differences between two substrates under one metal beat predicting none, though for electrons only narrowly without the gaps of over 5 eV, but those between two metals on one substrate didn't: they were 0.44 eV off against 0.38, though 70% of those measured at 0.2 eV or more had the right sign. The works were compared with those of 62 pairs, mostly from liquid drops on ceramics or glass and then raised by 28% (the median by which the solid metals' calculated surface energies exceed their liquids' measured surface tensions), and were 0.76 J/m² too high on average, most of all on nitrides, SiC and diamond, and their differences were worse than predicting none (1.04 against 0.54 J/m²). The dipole is unchecked. Where two metals' barriers were calculated to differ by 0.65 eV or more, the measured difference was typically a third of that, so a ranking of metals is the calculation's, and may not hold in real contacts. The 25 electron barriers that were calculated at 0.6 eV or less, with 1.5 eV or more for holes, were 0.5 eV too low on average. About a fifth of the library was added after this comparison: most of its magnets, ordered alloys and semimetals, every crystal of over 24 atoms, and those with Pr, Nd or a noble gas. Eleven electron barriers with those metals, seven of them Cr's, were then 0.77 eV off, or 0.43 without Cr on BN, which was 2.2 eV too low. Three more were stopped unfinished.", "properties": {"electron barrier": {"bar": "missed, with an error in a change of substrate of 0.63 eV, against a bar of 0.40 and 1.31 for predicting no change", "least_change_taken_as_resolved": "0.65 eV"}, "hole barrier": {"bar": "missed, with an error in a change of substrate of 0.80 eV, against a bar of 0.40 and 1.71 for predicting no change", "least_change_taken_as_resolved": "0.8 eV"}}, "failed": {"a barrier's change between two metals on one substrate": "an error of 0.44 eV, against a bar of 0.40 and 0.38 for predicting no change", "work of separation": "an error in a change of 1.04 J/m², against a bar of 0.45 and 0.54 for predicting no change"}}, "known_limit": "Against measurements of liquid metals on crystals with a gap, this method's works of separation did worse than predicting no change. They are those of ideal, clean faces, and can be many times the measured ones, above all on diamond, SiC and nitrides. Our DFT code often warns that a k-mesh, which is shifted off Γ, lacks the crystal's symmetry. For 107 bulk crystals with that warning, the HSE06 gaps were within 0.1 eV of VASP's. Its effect on the slabs is untested.", "warnings": ["Nothing tests how far the two crystals would react in time, or whether this interface could be grown. Other faces, endings or oxygen contents can give very different values."], "substrate": {"formula": "RbF", "space_group": "Fm-3m", "lattice_lengths_A": [5.588, 5.588, 5.588], "face": "(100)", "cells_in_the_ending": 1, "outer_planes_before_relaxing": "RbF, RbF at 2.8 Å", "on_the_relaxed_bare_face": "each element's outermost atom lies at a depth of 0.0 Å for Rb and 0.1 Å for F", "hse06_gap_eV": 7.74, "r2scan_rvv10_gap_without_spin_orbit_coupling_eV": 6.35, "spin_orbit_coupling_included": true, "bare_ionisation_energy_eV": 7.3, "bare_electron_affinity_eV": -0.44}, "film": {"formula": "VP", "space_group": "P6_3/mmc", "lattice_lengths_A": [3.137, 3.137, 6.195], "face": "(10-10)", "cells_in_the_ending": 1, "outer_planes_before_relaxing": "P, V₂ at 0.9 Å, P at 1.8 Å, P at 2.7 Å", "on_the_relaxed_bare_face": "each element's outermost atom lies at a depth of 0.0 Å for P and 1.0 Å for V", "note": "The lattice lengths are the unstrained crystal's, and the bare levels the strained film's.", "bare_work_function_eV": 4.89}, "fit": "4 cells of VP(10-10) on 5 of RbF(100), with [2-423] along [01-3], in 78.1 Å² and 150 atoms; the film is strained by +0.9% and −0.4% in the plane and −0.2% along its normal", "values": {"electron_barrier_eV": 4.98, "hole_barrier_eV": 2.76, "work_of_separation_J_per_m2": 0.21, "shortest_distance_across_A": 3.54, "interface_dipole_eV": 0.36}, "standard_errors": {}, "definitions": {"electron_barrier_eV": "The substrate's conduction edge less the Fermi level.", "hole_barrier_eV": "The Fermi level less the substrate's valence edge.", "work_of_separation_J_per_m2": "The energy to part the interface into two relaxed slabs, with the film still strained.", "shortest_distance_across_A": "The shortest distance between an atom of the substrate and one of the film.", "interface_dipole_eV": "How far joining raises the film's levels against the substrate's, from where a common vacuum level puts them."}, "search": ["the learned potential PET-MAD, with D3's dispersion, relaxed 32 placings, and has a work of separation of 0.32 J/m² for this one", "RbF ends, before relaxing and in one cell of its face, in RbF, RbF at 2.8 Å", "VP ends, before relaxing and in one cell of its face, in P, V₂ at 0.9 Å, P at 1.8 Å, P at 2.7 Å"], "other_endings": [], "bonding": "shortest distance across 3.54 Å (P–F, the film's atom first); contacts within 1.17 times their covalent radii and 0.7 Å of both atoms' shortest: P–Rb 5.1 per nm² at 3.55–3.59 Å, V–Rb 1.3 per nm² at 4.24 Å", "structure": {"cell_A": [[3.951, 7.903, 0.0], [-7.903, 3.951, 0.0], [0.0, 0.0, 46.08]], "symbols": "Rb F Rb F Rb F Rb F Rb F Rb F Rb F Rb F Rb F Rb F Rb F Rb F Rb F Rb F Rb F Rb F Rb F Rb F Rb F Rb F Rb F Rb F Rb F Rb F Rb F Rb F Rb F Rb F Rb F Rb F Rb F Rb F Rb F Rb F Rb F P V V P P V V P P V V P P V V P P V V P P V V P P V V P P V V P P V V P P V V P P V V P P V V P P V V P P V V P P V V P P V V P P V V P P V V P P V V P P V V P", "substrate_atoms": 70, "positions_from_the_learned_potential_A": [[0.0, 7.9, 6.75], [-1.98, 5.93, 6.8], [-1.97, 5.94, 9.55], [-3.95, 7.91, 9.52], [-3.95, 3.95, 12.35], [-1.98, 5.93, 12.35], [-1.98, 5.93, 15.14], [-0.0, 3.95, 15.14], [-3.95, 3.95, 17.94], [-1.98, 5.93, 17.94], [-1.99, 5.93, 20.75], [-3.96, 3.96, 20.75], [-3.96, 3.95, 23.64], [-2.0, 5.93, 23.44], [-3.95, 3.95, 6.75], [-1.98, 9.88, 6.8], [-1.97, 9.89, 9.55], [0.0, 0.0, 9.52], [-3.95, 7.9, 12.35], [-1.98, 9.88, 12.35], [-1.98, 9.88, 15.14], [-0.0, 7.9, 15.14], [-3.95, 7.9, 17.94], [-1.98, 9.88, 17.94], [-1.98, 9.88, 20.74], [-3.98, 7.92, 20.72], [-3.97, 7.93, 23.51], [-1.96, 9.88, 23.46], [-3.95, 7.9, 6.75], [-5.93, 5.93, 6.8], [-5.92, 5.94, 9.55], [0.0, 3.96, 9.52], [0.0, 0.0, 12.35], [-5.93, 5.93, 12.35], [-5.93, 5.93, 15.14], [-3.95, 3.95, 15.14], [0.0, 0.0, 17.94], [-5.93, 5.93, 17.94], [-5.93, 5.91, 20.76], [3.94, 7.91, 20.71], [3.94, 7.89, 23.49], [-5.91, 5.92, 23.49], [0.0, 0.0, 6.75], [1.98, 5.93, 6.8], [1.99, 5.94, 9.55], [0.0, 7.91, 9.52], [0.0, 3.95, 12.35], [1.98, 5.93, 12.35], [1.98, 5.93, 15.14], [-3.95, 7.9, 15.14], [0.0, 3.95, 17.94], [1.98, 5.93, 17.94], [1.94, 5.93, 20.74], [-0.02, 3.94, 20.73], [-0.0, 3.92, 23.52], [1.94, 5.93, 23.47], [0.0, 3.95, 6.75], [-1.98, 1.98, 6.8], [-1.97, 1.98, 9.55], [-3.95, 3.96, 9.52], [0.0, 7.9, 12.35], [-1.98, 1.98, 12.35], [-1.98, 1.98, 15.14], [3.95, 7.9, 15.14], [0.0, 7.9, 17.94], [-1.98, 1.98, 17.94], [-2.01, 1.98, 20.76], [-0.02, 7.91, 20.74], [-0.02, 7.89, 23.62], [-2.0, 1.97, 23.47], [-5.48, 6.42, 39.33], [0.56, 3.49, 38.27], [-4.6, 8.36, 38.27], [-2.51, 7.41, 37.6], [1.93, 3.95, 36.51], [0.92, 1.97, 35.68], [-3.97, 6.92, 35.68], [-2.02, 5.93, 34.78], [-5.48, 6.42, 33.89], [0.45, 3.46, 32.99], [-4.49, 8.4, 32.99], [-2.52, 7.41, 32.08], [1.93, 3.95, 31.2], [0.97, 1.98, 30.29], [-4.03, 6.91, 30.3], [-2.02, 5.93, 29.49], [-5.48, 6.43, 28.38], [0.32, 3.42, 27.72], [-4.36, 8.43, 27.72], [-2.5, 7.4, 26.66], [-4.49, 3.46, 39.33], [-6.36, 4.48, 38.27], [-3.61, 5.4, 38.27], [-1.53, 4.44, 37.6], [-4.99, 4.94, 36.51], [-2.05, 10.86, 35.68], [-2.99, 3.96, 35.68], [-1.03, 2.96, 34.78], [-4.49, 3.46, 33.89], [-6.47, 4.45, 32.99], [-3.5, 5.43, 32.99], [-1.53, 4.44, 32.08], [-4.99, 4.94, 31.2], [-2.0, 10.88, 30.29], [-3.04, 3.94, 30.3], [-1.04, 2.96, 29.48], [-4.49, 3.46, 28.37], [-6.58, 4.41, 27.72], [-3.4, 5.47, 27.74], [-1.54, 4.46, 26.66], [0.45, 8.4, 39.33], [-1.42, 9.42, 38.27], [-2.62, 2.43, 38.27], [-0.54, 1.48, 37.6], [-0.05, 9.88, 36.51], [-1.06, 7.89, 35.68], [1.95, 8.9, 35.68], [3.91, 7.9, 34.78], [0.45, 8.4, 33.89], [-1.53, 9.38, 32.99], [-2.52, 2.47, 32.99], [-0.54, 1.48, 32.08], [-0.04, 9.88, 31.2], [-1.0, 7.91, 30.3], [1.91, 8.88, 30.3], [3.91, 7.9, 29.48], [0.46, 8.39, 28.37], [-1.63, 9.34, 27.73], [-2.41, 2.51, 27.72], [-0.55, 1.48, 26.66], [1.44, 5.43, 39.33], [-0.43, 6.45, 38.27], [2.32, 7.37, 38.27], [-3.5, 10.37, 37.6], [0.94, 6.91, 36.51], [-0.07, 4.93, 35.68], [2.94, 5.93, 35.68], [-3.01, 8.89, 34.78], [1.43, 5.43, 33.89], [-0.54, 6.42, 32.99], [2.42, 7.41, 32.99], [-3.5, 10.37, 32.08], [0.94, 6.91, 31.2], [-0.02, 4.94, 30.29], [2.89, 5.92, 30.29], [-3.01, 8.89, 29.48], [1.44, 5.42, 28.38], [-0.65, 6.38, 27.74], [2.55, 7.44, 27.71], [-3.49, 10.37, 26.66]], "relaxed_positions_A": [[0.0, 7.9, 6.75], [-1.98, 5.93, 6.8], [-1.97, 5.94, 9.55], [-3.95, 7.91, 9.52], [-3.95, 3.95, 12.35], [-1.98, 5.93, 12.35], [-1.98, 5.93, 15.14], [0.0, 3.95, 15.14], [-3.95, 3.95, 17.94], [-1.98, 5.93, 17.94], [-1.99, 5.93, 20.73], [-3.96, 3.95, 20.76], [-3.96, 3.96, 23.57], [-1.99, 5.93, 23.47], [-3.95, 3.95, 6.75], [-1.98, 9.88, 6.8], [-1.97, 9.89, 9.55], [0.0, 0.0, 9.52], [-3.95, 7.9, 12.35], [-1.98, 9.88, 12.35], [-1.98, 9.88, 15.14], [0.0, 7.9, 15.14], [-3.95, 7.9, 17.94], [-1.98, 9.88, 17.94], [-1.98, 9.88, 20.73], [-3.97, 7.91, 20.73], [-3.97, 7.92, 23.49], [-1.97, 9.88, 23.49], [-3.95, 7.9, 6.75], [-5.93, 5.93, 6.8], [-5.92, 5.94, 9.55], [0.0, 3.96, 9.52], [0.0, 0.0, 12.35], [-5.93, 5.93, 12.35], [-5.93, 5.93, 15.14], [-3.95, 3.95, 15.14], [0.0, 0.0, 17.94], [-5.93, 5.93, 17.94], [-5.93, 5.92, 20.73], [3.94, 7.9, 20.71], [3.94, 7.9, 23.46], [-5.92, 5.92, 23.5], [0.0, 0.0, 6.75], [1.98, 5.93, 6.8], [1.99, 5.94, 9.55], [0.0, 7.91, 9.52], [0.0, 3.95, 12.35], [1.98, 5.93, 12.35], [1.98, 5.93, 15.14], [-3.95, 7.9, 15.14], [0.0, 3.95, 17.94], [1.98, 5.93, 17.94], [1.95, 5.93, 20.73], [-0.01, 3.94, 20.73], [-0.0, 3.93, 23.5], [1.95, 5.93, 23.5], [0.0, 3.95, 6.75], [-1.98, 1.98, 6.8], [-1.97, 1.98, 9.55], [-3.95, 3.96, 9.52], [0.0, 7.9, 12.35], [-1.98, 1.98, 12.35], [-1.98, 1.98, 15.14], [3.95, 7.9, 15.14], [0.0, 7.9, 17.94], [-1.98, 1.98, 17.94], [-2.0, 1.98, 20.74], [-0.01, 7.9, 20.76], [-0.02, 7.9, 23.57], [-2.0, 1.97, 23.49], [-5.48, 6.42, 39.35], [0.56, 3.49, 38.29], [-4.59, 8.36, 38.29], [-2.51, 7.4, 37.62], [1.93, 3.95, 36.53], [0.92, 1.96, 35.7], [-3.97, 6.92, 35.7], [-2.02, 5.92, 34.8], [-5.48, 6.42, 33.92], [0.45, 3.45, 33.01], [-4.49, 8.39, 33.01], [-2.52, 7.4, 32.11], [1.93, 3.95, 31.2], [0.96, 1.98, 30.3], [-4.01, 6.91, 30.3], [-2.02, 5.92, 29.44], [-5.48, 6.42, 28.4], [0.36, 3.43, 27.69], [-4.41, 8.42, 27.69], [-2.5, 7.4, 26.68], [-4.49, 3.45, 39.35], [-6.36, 4.47, 38.29], [-3.61, 5.39, 38.29], [-1.52, 4.44, 37.62], [-4.98, 4.93, 36.53], [-2.04, 10.85, 35.7], [-2.98, 3.96, 35.7], [-1.03, 2.96, 34.8], [-4.49, 3.45, 33.92], [-6.47, 4.44, 33.01], [-3.5, 5.43, 33.01], [-1.53, 4.44, 32.11], [-4.99, 4.94, 31.2], [-2.0, 10.87, 30.3], [-3.03, 3.94, 30.3], [-1.04, 2.96, 29.43], [-4.49, 3.46, 28.4], [-6.55, 4.42, 27.69], [-3.43, 5.46, 27.7], [-1.54, 4.45, 26.67], [0.45, 8.39, 39.35], [-1.42, 9.41, 38.29], [-2.62, 2.43, 38.29], [-0.54, 1.48, 37.62], [-0.04, 9.87, 36.53], [-1.06, 7.89, 35.7], [1.96, 8.89, 35.7], [3.91, 7.9, 34.8], [0.45, 8.39, 33.92], [-1.53, 9.38, 33.01], [-2.51, 2.47, 33.01], [-0.54, 1.48, 32.11], [-0.04, 9.87, 31.2], [-1.01, 7.9, 30.3], [1.91, 8.88, 30.3], [3.91, 7.9, 29.43], [0.45, 8.39, 28.4], [-1.59, 9.35, 27.69], [-2.45, 2.49, 27.69], [-0.54, 1.48, 26.68], [1.44, 5.43, 39.35], [-0.43, 6.45, 38.29], [2.32, 7.37, 38.29], [-3.5, 10.37, 37.62], [0.94, 6.91, 36.53], [-0.07, 4.93, 35.7], [2.94, 5.93, 35.7], [-3.01, 8.89, 34.8], [1.44, 5.43, 33.92], [-0.54, 6.42, 33.01], [2.42, 7.4, 33.01], [-3.5, 10.37, 32.11], [0.94, 6.91, 31.2], [-0.03, 4.94, 30.3], [2.9, 5.92, 30.3], [-3.01, 8.89, 29.43], [1.44, 5.42, 28.4], [-0.61, 6.39, 27.7], [2.5, 7.42, 27.69], [-3.5, 10.36, 26.68]], "largest_force_eV_per_A": 0.07}, "run_times": ["structure search with the learned potential PET-MAD and D3 (150 atoms): 136 s on 16 vCPUs (AMD EPYC).", "r²SCAN+rVV10 potentials and edges of a bulk crystal in our DFT code (2 atoms): 7 s on 16 vCPUs (AMD EPYC).", "HSE06 band edges of a bulk crystal in our DFT code (2 atoms): 4 s on 16 vCPUs (AMD EPYC).", "r²SCAN+rVV10 relaxation of a slab in our DFT code, 3 runs (70 to 150 atoms): 28 to 291 s each on 16 vCPUs (AMD EPYC, Intel Xeon).", "r²SCAN+rVV10 single point of a slab in our DFT code, 3 runs (70 to 150 atoms): 36 to 221 s each on 16 vCPUs (AMD EPYC)."]}